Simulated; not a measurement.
{"title": "Br dissolved in β-W, between its sites and at its vacancies", "series": ["Br in elemental metals, at vacancies", "Br in elemental metals, between the sites", "Light impurities in β-W, at vacancies", "Light impurities in β-W, between the sites"], "method": "Plane-wave PAW DFT in VASP 6.6.1, in a neutral periodic cell of the ideal crystal, of fixed size, with no spin–orbit coupling. The supercells have no spin, though PBEsol tested the guest's main structures for a moment. The learned potentials PET-OMat-S 1.0 and PET-MAD-S 1.6 proposed structures and shaped the optimiser's steps, and give none of the values. r²SCAN relaxed them with quicker settings: a coarse 2×2×2 k-mesh, a smearing of 0.2 eV, a cutoff of 400 eV, and softer PAW datasets, some with fewer semicore shells. Those also gave the guest's force constants, by central differences with the host held still. Its final energies are single points at 500 eV, with the recommended or harder datasets, on a 4×4×4 mesh in the coarse mesh's density (Harris's energy), extrapolated from a smearing of 0.1 eV to none. For those each structure was given any symmetry that it had within 0.1 Å, and stretched to those datasets' lattice, which was relaxed at 800 eV. r²SCAN+rVV10, PBEsol and RPBE gave single points at those structures on the coarse mesh, stretched to each one's own lattice (for r²SCAN+rVV10 only to first order, by the pressure), and take r²SCAN's correction for the mesh and its force constants. Each relaxed its own gases and elements.", "search": "Each potential relaxed the guest from starts all over the crystal and within 2.8 Å of each vacancy, and shook the lowest forms. r²SCAN screened the unlike low ones by single points, and relaxed the likeliest. A lower form can be missed, and the guest meets no other defect or guest. Twenty random cases were searched again, harder and from another seed but with the same potentials. They gave no lower interstitial, and one trap that was 0.04 eV lower. ", "definitions": "A solution energy is that of putting one guest atom in the crystal, in the lowest form found, and is positive where that costs energy. It's static unless it has the zero-point energies, of the guest and the gas alone. At a vacancy the guest may take the empty site or lie beside it, and the removed atom joins the host. A binding energy is that gained when an interstitial guest meets a vacancy that is already there. A solubility is the guests per host atom in equilibrium with 1 bar of each named gas, for an ideal gas and guests that don't meet. Above about −2 it only says how far the guest's activity must fall for the solution to be dilute, and any compound that the guest forms with the host would cap it. Values at a temperature count the guest's own harmonic vibrations and its equivalent places, but not the host's vibrations, expansion, melting or changes of phase, which can be worth a decade or two. A relaxation volume is the defect's swelling of the crystal at a fixed shape: the rise in the cell's pressure times its volume, over the bulk modulus for an even scaling of the perfect crystal. A free crystal's can differ much where the crystal is anisotropic or its atoms shift under pressure, and a small one even in sign. The strain energy is roughly what the even swelling would release, and hasn't been taken off.", "known_errors": "We found no sound measurement for this sort of guest and host, so these values are unchecked. In tests, a still finer mesh moved solution and binding energies by up to 0.07 eV (6%) in eight cases, harder datasets at 600 eV by up to 0.04 eV (1%) in six, and a self-consistent density moved five solution energies by up to 0.03 eV (1%). Seventeen metals' vacancies were within 3% of a second program's. The fine mesh's own correction can be 0.6 eV (20 to 60%), so the other methods, which borrow it, aren't wholly independent. The cell's size wasn't tested. Relaxation volumes come from the coarse mesh, and were up to 12% off for five interstitials, and probably about 20% for copper's vacancy, though one doubtful test gave 50%.", "host": {"name": "β-W", "structure": "A15 (the β phase)", "space_group": "Pm-3n (223)", "r²SCAN lattice constants, Å": [5.061, 5.061, 5.061], "r²SCAN bulk modulus, under a uniform stretch with no relaxation, GPa": 316, "supercell": "128 sites, about 14 Å or more from their images"}, "forms": {"as an interstitial": {"solution energy, eV": {"from Br₂ gas": {"static": {"r²SCAN": 9.2, "r²SCAN+rVV10": 9.07, "PBEsol": 8.42, "RPBE": 9.07}, "with zero-point energies": {"r²SCAN": 9.25, "r²SCAN+rVV10": 9.12, "PBEsol": 8.47, "RPBE": 9.12}}, "from HBr, leaving H₂": {"static": {"r²SCAN": 9.75, "r²SCAN+rVV10": 9.61, "PBEsol": 8.95, "RPBE": 9.55}, "with zero-point energies": {"r²SCAN": 9.77, "r²SCAN+rVV10": 9.63, "PBEsol": 8.98, "RPBE": 9.58}}}, "agreement": "r²SCAN, r²SCAN+rVV10, PBEsol and RPBE put the static solution energy from Br₂ gas from 8.42 to 9.20 eV, a spread of 8% of r²SCAN's value.", "log₁₀ of the solubility in this form": {"under Br₂": {"100 °C": {"r²SCAN": -130.2, "r²SCAN+rVV10": -128.4, "PBEsol": -119.6, "RPBE": -128.4}, "400 °C": {"r²SCAN": -74.6, "r²SCAN+rVV10": -73.6, "PBEsol": -68.7, "RPBE": -73.6}, "800 °C": {"r²SCAN": -48.7, "r²SCAN+rVV10": -48.1, "PBEsol": -45.0, "RPBE": -48.1}}, "under HBr and H₂": {"100 °C": {"r²SCAN": -137.9, "r²SCAN+rVV10": -136.0, "PBEsol": -127.1, "RPBE": -135.3}, "400 °C": {"r²SCAN": -79.0, "r²SCAN+rVV10": -78.0, "PBEsol": -73.1, "RPBE": -77.6}, "800 °C": {"r²SCAN": -51.7, "r²SCAN+rVV10": -51.0, "PBEsol": -47.9, "RPBE": -50.8}}}, "r²SCAN's lowest form": {"form": "The guest lies 1.79 Å from the nearest site, which is one of W.", "guest's nearest atoms' distances, Å": {"W": [2.3, 2.3, 2.3, 2.33, 2.33]}, "guest's Bader charge, e": -0.87, "guest's Bader volume, Å³": 14.5, "quanta of the guest's vibrations, meV": [38, 38, 38], "relaxation volume, Å³": 22.1, "strain energy of the fixed cell, eV": 0.23, "atoms around the guest (x y z from it, Å)": "W 1.62 -1.62 0.00; W -1.62 0.00 -1.62; W 0.00 1.62 1.62; W 1.35 1.35 -1.35; W -1.35 -1.35 1.35; W 1.30 -1.29 -2.58; W 2.58 1.30 1.29; W -1.29 2.58 -1.30; W -1.30 -2.58 -1.29; W 1.29 -1.30 2.58; W -2.58 1.29 1.30"}}, "at a vacancy": {"site": "W has 2 kinds of site, and its lowest vacancy found is on the Wyckoff site 6c with or without the guest.", "lone vacancy's formation energy, eV": {"r²SCAN": 3.78, "r²SCAN+rVV10": 3.92, "PBEsol": 3.84, "RPBE": 3.53}, "solution energy, with the making of the vacancy, eV": {"from Br₂ gas": {"static": {"r²SCAN": 5.14, "r²SCAN+rVV10": 4.95, "PBEsol": 4.37, "RPBE": 5.17}, "with zero-point energies": {"r²SCAN": 5.16, "r²SCAN+rVV10": 4.97, "PBEsol": 4.39, "RPBE": 5.19}}, "from HBr, leaving H₂": {"static": {"r²SCAN": 5.68, "r²SCAN+rVV10": 5.48, "PBEsol": 4.9, "RPBE": 5.64}, "with zero-point energies": {"r²SCAN": 5.69, "r²SCAN+rVV10": 5.49, "PBEsol": 4.9, "RPBE": 5.65}}}, "binding energy, eV": {"static": {"r²SCAN": 7.85, "r²SCAN+rVV10": 8.05, "PBEsol": 7.89, "RPBE": 7.43}, "with zero-point energies": {"r²SCAN": 7.87, "r²SCAN+rVV10": 8.07, "PBEsol": 7.92, "RPBE": 7.46}}, "agreement": "r²SCAN, r²SCAN+rVV10, PBEsol and RPBE put the static binding energy from 7.43 to 8.05 eV, a spread of 8% of r²SCAN's value.", "log₁₀ of the vacancies per host atom that would trap half of the guests": {"100 °C": {"r²SCAN": -106.8, "r²SCAN+rVV10": -109.5, "PBEsol": -107.4, "RPBE": -101.2}, "400 °C": {"r²SCAN": -59.5, "r²SCAN+rVV10": -61.0, "PBEsol": -59.9, "RPBE": -56.4}, "800 °C": {"r²SCAN": -37.6, "r²SCAN+rVV10": -38.6, "PBEsol": -37.8, "RPBE": -35.7}}, "log₁₀ of the solubility in this form, with vacancies in equilibrium": {"under Br₂": {"100 °C": {"r²SCAN": -74.1, "r²SCAN+rVV10": -71.4, "PBEsol": -63.6, "RPBE": -74.4}, "400 °C": {"r²SCAN": -42.9, "r²SCAN+rVV10": -41.5, "PBEsol": -37.1, "RPBE": -43.1}, "800 °C": {"r²SCAN": -28.4, "r²SCAN+rVV10": -27.5, "PBEsol": -24.8, "RPBE": -28.5}}, "under HBr and H₂": {"100 °C": {"r²SCAN": -81.7, "r²SCAN+rVV10": -79.0, "PBEsol": -71.2, "RPBE": -81.2}, "400 °C": {"r²SCAN": -47.4, "r²SCAN+rVV10": -45.9, "PBEsol": -41.5, "RPBE": -47.1}, "800 °C": {"r²SCAN": -31.3, "r²SCAN+rVV10": -30.4, "PBEsol": -27.7, "RPBE": -31.2}}}, "in r²SCAN": {"form": "The guest is on a site of W, 0.53 Å from its centre.", "guest's nearest atoms' distances, Å": {"W": [2.53, 2.53, 2.57, 2.57, 2.75, 2.75, 3.05, 3.05, 3.19, 3.19]}, "guest's Bader charge, e": -0.69, "guest's Bader volume, Å³": 16.4, "quanta of the guest's vibrations, meV": [17, 20, 27], "relaxation volume, Å³": 2.1, "strain energy of the fixed cell, eV": 0.0, "atoms around the guest (x y z from it, Å)": "W -2.46 0.42 -0.41; W 2.46 0.41 -0.42; W 1.27 -2.20 -0.39; W -1.27 0.39 2.20; W 1.30 -0.91 2.24; W -1.30 -2.24 0.91; W 1.28 1.68 2.20; W -1.28 -2.20 -1.68; W -1.25 0.38 -2.92; W 1.25 2.92 -0.38; W -1.26 2.96 0.90; W 1.26 -0.90 -2.96"}}}, "run_times": ["a perfect crystal, relaxed in r²SCAN in VASP, 3 runs (1 to 8 atoms): 75 to 435 s each on 32 vCPUs (AMD EPYC).", "a perfect crystal, relaxed in PBEsol in VASP, 2 runs (1 to 8 atoms): 55 to 154 s each on 32 vCPUs (AMD EPYC).", "a perfect crystal, relaxed in RPBE in VASP, 2 runs (1 to 8 atoms): 168 to 237 s each on 32 vCPUs (AMD EPYC, Intel Xeon).", "a perfect crystal, relaxed in r²SCAN+rVV10 in VASP, 2 runs (1 to 8 atoms): 73 to 271 s each on 32 vCPUs (AMD EPYC).", "a reference gas, relaxed in r²SCAN in VASP, with its vibrations, 3 runs (2 atoms): 171 to 225 s each on 16 vCPUs (AMD EPYC).", "a reference gas, relaxed in PBEsol in VASP, with its vibrations, 3 runs (2 atoms): 78 to 195 s each on 16 vCPUs (AMD EPYC).", "a reference gas, relaxed in RPBE in VASP, with its vibrations, 3 runs (2 atoms): 80 to 177 s each on 16 vCPUs (AMD EPYC).", "a reference gas, relaxed in r²SCAN+rVV10 in VASP, with its vibrations, 3 runs (2 atoms): 389 to 766 s each on 16 vCPUs (AMD EPYC).", "single points in r²SCAN and r²SCAN+rVV10 in VASP, with Bader charges by critic2, and r²SCAN's levels on the fine mesh, 6 runs (127 to 129 atoms): 5,396 to 14,320 s each on 32 vCPUs (AMD EPYC).", "a PBEsol single point in VASP, on the coarse mesh, 6 runs (127 to 129 atoms): 1,456 to 2,511 s each on 16 vCPUs (AMD EPYC, Intel Xeon).", "a RPBE single point in VASP, on the coarse mesh, 6 runs (127 to 129 atoms): 2,218 to 3,243 s each on 16 vCPUs (AMD EPYC).", "a search for forms and paths with the learned potential PET-OMat-S 1.0, which only proposes structures (129 atoms): 392 s on 8 vCPUs (Intel Xeon).", "a search for forms and paths with the learned potential PET-MAD-S 1.6, which only proposes structures (129 atoms): 1,363 s on 8 vCPUs (AMD EPYC).", "the choice of the next runs, with any further paths from the learned potential PET-OMat-S 1.0, 4 runs: 2 s each on 4 vCPUs (AMD EPYC, Intel Xeon).", "a r²SCAN single point in VASP, to screen a proposed structure, 11 runs (127 to 129 atoms): 1,822 to 3,971 s each on 16 vCPUs (AMD EPYC).", "a r²SCAN relaxation in VASP, with the guest's force constants, 2 runs (128 to 129 atoms): 8,398 to 9,374 s each on 32 vCPUs (AMD EPYC, Intel Xeon).", "a r²SCAN search for a saddle in VASP, with the guest's force constants and a descent to its ends, 2 runs (129 atoms): 5,569 to 19,857 s each on 32 vCPUs (AMD EPYC, Intel Xeon).", "a r²SCAN search for a saddle in VASP, from an elastic band, with the guest's force constants and a descent to its ends (129 atoms): 50,592 s on 32 vCPUs (AMD EPYC).", "PBEsol single points in VASP, with and without spin, 3 runs (128 to 129 atoms): 4,618 to 6,689 s each on 16 vCPUs (AMD EPYC).", "a search for single sites' forms with the learned potential PET-MAD-S 1.6, which only proposes structures (127 atoms): 372 s on 4 vCPUs (AMD EPYC).", "a search for single sites' forms with the learned potential PET-OMat-S 1.0, which only proposes structures (127 atoms): 322 s on 4 vCPUs (AMD EPYC).", "a r²SCAN relaxation in VASP, 2 runs (127 atoms): 3,703 to 4,200 s each on 32 vCPUs (AMD EPYC).", "a search for the guest's forms at a vacancy with the learned potential PET-OMat-S 1.0, which only proposes structures (128 atoms): 201 s on 8 vCPUs (AMD EPYC).", "a search for the guest's forms at a vacancy with the learned potential PET-MAD-S 1.6, which only proposes structures (128 atoms): 286 s on 8 vCPUs (Intel Xeon)."]}